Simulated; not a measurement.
{"material": "amorphous Si₅₄Sr₂₉Ta₁₇ oxynitride with 35% N", "family": "silicate, aluminate and oxynitride glasses", "design": {"Al": 0, "Mg": 0, "Sr": 29, "La": 0, "Y": 0, "Sc": 0, "Ta": 17, "Ti": 0, "nitrogen": 35}, "nominal_atomic_percent": {"Si": 21.36, "Sr": 11.47, "Ta": 6.73, "O": 39.28, "N": 21.15}, "method": "One small cell of this glass, which a learned potential quenched from the melt. r²SCAN in the DFT code relaxed the atoms without spin, in a cell whose volume the potential had set, and HSE06 was run on the result. A gap lies between a cell's highest filled and lowest empty levels at Γ, so tail and defect states count. The formation energy is from the elements' crystals and O₂ and N₂ molecules, with no correction. The quench is many orders of magnitude faster than any real melt's, and the glass has no hydrogen or pores, so a deposited film may be denser or lighter. This composition may crystallise, unmix or lose nitrogen when it is really melted.", "check_against_measurements": "None of these values has been checked against measurements.", "atoms_in_the_cell": {"N": 17, "O": 31, "Si": 17, "Sr": 10, "Ta": 5}, "shows_crystalline_order": false, "formation_energy_ev_per_atom": -2.329, "r2scan_gap_ev": 2.892, "hse06_gap_ev": 3.843, "relaxation": {"converged": true, "steps": 7, "energy_change_ev": -0.219, "largest_force_left_ev_per_angstrom": 0.052}, "structure_from_the_learned_potential": {"cubic_cell_side_angstrom": 10.534, "positions_angstrom": {"N": [[2.029, 9.246, 4.335], [1.387, 4.969, 2.546], [7.535, 2.129, 7.404], [7.725, 10.497, 3.407], [4.931, 2.04, 6.055], [0.595, 0.956, 3.264], [1.191, 6.621, 4.977], [9.68, 5.899, 9.945], [7.974, 3.113, 10.022], [1.177, 7.653, 10.448], [5.94, 3.998, 8.025], [6.906, 6.37, 9.085], [4.454, 6.498, 10.278], [3.575, 9.123, 1.2], [9.844, 9.346, 9.086], [0.955, 2.522, 0.956], [2.246, 1.381, 5.474]], "O": [[8.226, 7.583, 3.598], [3.204, 7.023, 3.138], [3.422, 3.431, 1.274], [0.05, 8.825, 6.285], [5.129, 7.868, 7.393], [6.72, 7.459, 1.097], [0.329, 4.227, 5.716], [1.972, 3.413, 7.507], [9.183, 1.27, 1.416], [0.78, 10.334, 0.643], [6.605, 6.113, 5.944], [3.749, 5.465, 7.272], [5.565, 8.732, 3.315], [8.608, 4.267, 2.065], [8.61, 4.682, 7.836], [6.998, 10.361, 0.978], [6.311, 4.827, 0.826], [1.638, 4.879, 10.351], [9.024, 7.183, 7.564], [6.836, 2.372, 1.922], [5.195, 1.523, 8.796], [2.518, 8.054, 6.734], [3.002, 4.804, 4.747], [8.214, 9.611, 6.985], [4.262, 9.979, 6.388], [0.042, 1.586, 7.345], [9.34, 8.662, 1.222], [3.422, 0.48, 3.249], [1.163, 6.011, 8.06], [3.464, 9.145, 8.921], [2.738, 1.048, 7.818]], "Si": [[7.509, 3.68, 1.016], [6.128, 6.32, 0.092], [10.474, 8.999, 0.04], [0.298, 1.092, 1.603], [3.704, 0.999, 6.41], [1.405, 8.227, 5.534], [8.554, 6.108, 8.752], [9.493, 8.789, 7.578], [1.545, 1.9, 6.979], [3.801, 8.755, 7.371], [1.866, 3.926, 1.268], [0.759, 6.162, 9.649], [7.561, 3.495, 8.433], [2.204, 5.862, 3.735], [1.95, 0.409, 4.061], [7.676, 0.927, 2.015], [5.815, 2.304, 7.462]], "Sr": [[3.891, 4.015, 9.462], [7.66, 0.374, 9.224], [8.949, 0.884, 5.663], [10.34, 3.304, 3.488], [9.044, 5.938, 5.504], [3.272, 0.774, 10.394], [9.764, 6.36, 1.862], [4.394, 2.847, 3.588], [6.591, 8.642, 5.513], [10.387, 3.203, 9.308]], "Ta": [[1.851, 5.125, 6.441], [3.705, 8.917, 3.059], [7.515, 8.779, 2.329], [5.621, 5.893, 7.458], [3.195, 7.912, 10.383]]}}, "structure_relaxed_by_dft": {"cubic_cell_side_angstrom": 10.534, "positions_angstrom": {"N": [[2.032, 9.245, 4.329], [1.377, 4.993, 2.535], [7.515, 2.12, 7.348], [7.793, 10.497, 3.394], [4.892, 2.05, 6.033], [0.561, 0.961, 3.28], [1.17, 6.632, 4.987], [9.689, 5.87, 9.95], [7.949, 3.113, 9.979], [1.203, 7.634, 10.466], [5.926, 3.996, 7.984], [6.919, 6.369, 9.096], [4.469, 6.507, 10.245], [3.599, 9.15, 1.177], [9.834, 9.324, 9.107], [0.94, 2.541, 0.992], [2.238, 1.367, 5.479]], "O": [[8.224, 7.63, 3.654], [3.21, 7.052, 3.181], [3.427, 3.446, 1.271], [0.026, 8.844, 6.28], [5.088, 7.851, 7.344], [6.8, 7.41, 1.125], [0.354, 4.223, 5.704], [2.001, 3.407, 7.501], [9.182, 1.262, 1.398], [0.791, 10.344, 0.641], [6.637, 6.118, 6.0], [3.757, 5.469, 7.25], [5.552, 8.785, 3.31], [8.611, 4.257, 2.025], [8.607, 4.68, 7.817], [6.991, 10.349, 0.974], [6.294, 4.802, 0.795], [1.649, 4.868, 10.342], [9.055, 7.168, 7.571], [6.845, 2.363, 1.907], [5.197, 1.521, 8.776], [2.458, 8.096, 6.772], [2.971, 4.818, 4.738], [8.204, 9.585, 7.005], [4.24, 9.981, 6.407], [0.04, 1.611, 7.369], [9.354, 8.689, 1.247], [3.405, 0.449, 3.231], [1.161, 5.975, 8.057], [3.474, 9.134, 8.94], [2.726, 1.061, 7.835]], "Si": [[7.504, 3.665, 0.987], [6.14, 6.318, 0.115], [10.49, 9.002, 0.054], [0.293, 1.088, 1.608], [3.688, 0.996, 6.422], [1.381, 8.241, 5.527], [8.566, 6.093, 8.75], [9.496, 8.779, 7.592], [1.537, 1.891, 6.988], [3.774, 8.754, 7.378], [1.875, 3.94, 1.271], [0.767, 6.151, 9.654], [7.552, 3.491, 8.381], [2.17, 5.892, 3.74], [1.924, 0.409, 4.065], [7.673, 0.916, 1.988], [5.794, 2.294, 7.428]], "Sr": [[3.907, 4.031, 9.464], [7.626, 0.359, 9.21], [9.01, 0.829, 5.662], [10.336, 3.299, 3.468], [9.078, 5.94, 5.52], [3.382, 0.787, 10.36], [9.715, 6.365, 1.858], [4.356, 2.867, 3.62], [6.553, 8.635, 5.528], [10.377, 3.209, 9.335]], "Ta": [[1.881, 5.092, 6.446], [3.704, 8.932, 3.049], [7.556, 8.809, 2.359], [5.629, 5.904, 7.506], [3.206, 7.904, 10.404]]}}, "run_times": ["a learned potential's quench at 7 K/ps in LAMMPS, 4 melts to a run, 4 runs (402 atoms): 3,438 to 4,545 s each on 4 vCPUs (AMD EPYC).", "a learned potential's quench of 6 small cells in LAMMPS (81 atoms): 288 s on 4 vCPUs (AMD EPYC).", "r²SCAN relaxation, 6 runs (77 to 84 atoms): 45 to 149 s each on 16 vCPUs (AMD EPYC).", "r²SCAN single point, 6 runs (77 to 84 atoms): 8 to 12 s each on 16 vCPUs (AMD EPYC, Intel Xeon).", "HSE06 single point, 6 runs (77 to 84 atoms): 14 to 27 s each on 16 vCPUs (AMD EPYC, Intel Xeon)."]}